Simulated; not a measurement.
{"material": "P-62m Pd₂Si(0001) on 6H SiC(0001)B", "family": "metals on semiconductors and insulators", "design": {"substrate": "SiC 6H", "film": "Pd2Si", "fit": 1}, "method": "One abrupt interface between two stoichiometric slabs in vacuum, at 0 K, with the film strained to the substrate. Indices are on the axes of each space group's standard setting. Each crystal was relaxed beforehand in r²SCAN+rVV10 in VASP. The learned potential PET-MAD ranked its faces and endings, and with D3 chose the arrangement, and but for magnetic metals and some other magnets set the film's thinning and inner displacements and each slab's far face, which DFT holds as they are. r²SCAN+rVV10 in our DFT code (PAW, 480 eV, dipole correction) relaxed up to 6 Å on each side of the interface, and the same atoms of each slab alone, for up to three pairs of endings. The values are those of the pair with the highest work of separation less the cost of its two cuts, which is the potential's less what the bare slabs gain in DFT. Band edges are those of the unstrained bulk crystals in HSE06, plus any spin–orbit shift from r²SCAN in VASP, lined up by the atoms' potentials in each slab's middle, and followed to the interface along any field there.", "check_against_measurements": {"summary": "The barriers were compared with published measurements on 249 pairs, whatever face was measured and with a pair's two barriers related by its measured gap, and were 0.45 eV off for electrons and 0.53 for holes (root mean square), with the largest misses on wide gaps. Their differences between two substrates under one metal beat predicting none, though for electrons only narrowly without the gaps of over 5 eV, but those between two metals on one substrate didn't: they were 0.44 eV off against 0.38, though 70% of those measured at 0.2 eV or more had the right sign. The works were compared with those of 62 pairs, mostly from liquid drops on ceramics or glass and then raised by 28% (the median by which the solid metals' calculated surface energies exceed their liquids' measured surface tensions), and were 0.76 J/m² too high on average, most of all on nitrides, SiC and diamond, and their differences were worse than predicting none (1.04 against 0.54 J/m²). The dipole is unchecked. Where two metals' barriers were calculated to differ by 0.65 eV or more, the measured difference was typically a third of that, so a ranking of metals is the calculation's, and may not hold in real contacts. The 25 electron barriers that were calculated at 0.6 eV or less, with 1.5 eV or more for holes, were 0.5 eV too low on average. About a fifth of the library was added after this comparison: most of its magnets, ordered alloys and semimetals, every crystal of over 24 atoms, and those with Pr, Nd or a noble gas. Eleven electron barriers with those metals, seven of them Cr's, were then 0.77 eV off, or 0.43 without Cr on BN, which was 2.2 eV too low. Three more were stopped unfinished.", "properties": {"electron barrier": {"bar": "missed, with an error in a change of substrate of 0.63 eV, against a bar of 0.40 and 1.31 for predicting no change", "least_change_taken_as_resolved": "0.65 eV"}, "hole barrier": {"bar": "missed, with an error in a change of substrate of 0.80 eV, against a bar of 0.40 and 1.71 for predicting no change", "least_change_taken_as_resolved": "0.8 eV"}}, "failed": {"a barrier's change between two metals on one substrate": "an error of 0.44 eV, against a bar of 0.40 and 0.38 for predicting no change", "work of separation": "an error in a change of 1.04 J/m², against a bar of 0.45 and 0.54 for predicting no change"}}, "known_limit": "Against measurements of liquid metals on crystals with a gap, this method's works of separation did worse than predicting no change. They are those of ideal, clean faces, and can be many times the measured ones, above all on diamond, SiC and nitrides.", "warnings": ["Nothing tests how far the two crystals would react in time, or whether this interface could be grown. Other faces, endings or oxygen contents can give very different values."], "caution": "Some of these results are doubtful; see the notes after them.", "substrate": {"formula": "SiC", "space_group": "P6_3mc (6H)", "lattice_lengths_A": [3.074, 3.074, 15.086], "face": "(0001)B", "cells_in_the_ending": 4, "outer_planes_before_relaxing": "C₃, Si₄ at 0.6 Å, C₄ at 2.5 Å", "on_the_relaxed_bare_face": "each element's outermost atom lies at a depth of 0.0 Å for C and 0.5 Å for Si", "hse06_gap_eV": 2.91, "r2scan_rvv10_gap_without_spin_orbit_coupling_eV": 2.36, "spin_orbit_coupling_included": false, "bare_ionisation_energy_eV": 7.38, "bare_electron_affinity_eV": 4.46}, "film": {"formula": "Pd2Si", "space_group": "P-62m", "lattice_lengths_A": [6.466, 6.466, 3.492], "face": "(0001)", "cells_in_the_ending": 1, "outer_planes_before_relaxing": "Pd₃Si, Pd₃Si₂ at 1.7 Å", "on_the_relaxed_bare_face": "each element's outermost atom lies at a depth of 0.0 Å for Si and 0.1 Å for Pd", "note": "The lattice lengths are the unstrained crystal's, and the bare levels the strained film's.", "bare_work_function_eV": 4.77}, "fit": "1 cell of Pd₂Si(0001) on 4 of SiC(0001)B, with [11-20] along [11-20], in 32.7 Å² and 108 atoms; the film is strained by −4.9% and −4.9% in the plane and +7.9% along its normal", "values": {"electron_barrier_eV": 1.6, "hole_barrier_eV": 1.31, "work_of_separation_J_per_m2": 3.71, "shortest_distance_across_A": 1.89, "interface_dipole_eV": -1.29}, "standard_errors": {"work_of_separation_J_per_m2": 0.05, "electron_barrier_eV": 0.15, "hole_barrier_eV": 0.15, "interface_dipole_eV": 0.14, "shortest_distance_across_A": 0.02}, "definitions": {"electron_barrier_eV": "The substrate's conduction edge less the Fermi level.", "hole_barrier_eV": "The Fermi level less the substrate's valence edge.", "work_of_separation_J_per_m2": "The energy to part the interface into two relaxed slabs, with the film still strained.", "shortest_distance_across_A": "The shortest distance between an atom of the substrate and one of the film.", "interface_dipole_eV": "How far joining raises the film's levels against the substrate's, from where a common vacuum level puts them.", "standard_errors": "Rough allowances for tied endings, a field in a slab, charge in r²SCAN's bands or a semimetal's gap on the k-mesh. They aren't statistical, and leave out the method's own error."}, "search": ["the learned potential PET-MAD, with D3's dispersion, relaxed 48 placings of 6 pairs of endings, and has a work of separation of 3.65 J/m² for this one", "SiC(0001)B is made neutral by a partly filled outer plane, and ends, before relaxing and in 4 cells of its face, in C₃, Si₄ at 0.6 Å, C₄ at 2.5 Å", "Pd₂Si ends, before relaxing and in one cell of its face, in Pd₃Si, Pd₃Si₂ at 1.7 Å"], "other_endings": ["in the same DFT with Pd₂Si ending in Pd₃Si₂, Pd₃Si at 1.7 Å, which ranks 0.10 J/m² behind: electron barrier 1.49 eV, hole barrier 1.42 eV, dipole −1.26 eV and work of separation 3.62 J/m², with a bare work function of 4.70 eV for Pd₂Si and Si–C nearest across (its joined cell's furthest atom, of Pd, moved 1.93 Å; less sure, for a field in a slab, states deep in a bare slab's gap and a rearranged joined cell)", "in the same DFT with SiC ending in Si, C₄ at 1.9 Å, Si₄ at 2.5 Å, which ranks 0.79 J/m² behind: electron barrier 2.21 eV, hole barrier 0.70 eV, dipole −0.38 eV and work of separation 2.72 J/m², with a bare ionisation energy of 5.85 eV for SiC and Si–C nearest across (its joined cell's furthest atom, of Si, moved 0.99 Å; less sure, for a field in a slab, states deep in a bare slab's gap and a rearranged bare slab)", "another pair of endings ties with the first, in this ranking or in the potential's alone, so its values could have come first"], "bonding": "shortest distance across 1.89 Å (Si–C, the film's atom first); contacts within 1.17 times their covalent radii and 0.7 Å of both atoms' shortest: Si–C 3.1 per nm² at 1.89 Å, Pd–C 6.1 per nm² at 2.16–2.17 Å, Pd–Si 9.2 per nm² at 2.34–2.35 Å", "structure": {"cell_A": [[6.149, 0.0, 0.0], [-3.074, 5.325, 0.0], [0.0, 0.0, 50.4]], "symbols": "C Si Si Si Si C C C C Si Si Si Si C C C C Si Si Si Si C C C C Si Si Si Si C C C C Si Si Si Si C C C C Si Si Si Si C C C C Si Si Si Si C C C C Si Si Si Si C C C C Si Si Si Si C C C Pd Pd Pd Si Si Pd Pd Pd Si Pd Pd Pd Si Si Pd Pd Pd Si Pd Pd Pd Si Si Pd Pd Pd Si Pd Pd Pd Si Si Pd Pd Pd Si", "substrate_atoms": 72, "positions_from_the_learned_potential_A": [[-1.54, 4.44, 6.91], [4.61, 0.89, 7.55], [3.13, 3.59, 7.8], [1.54, 0.82, 7.79], [-0.06, 3.59, 7.8], [1.54, 4.45, 8.25], [3.09, 1.77, 8.25], [-1.54, 4.44, 8.61], [-0.01, 1.77, 8.26], [1.54, 4.44, 10.23], [3.08, 1.77, 10.22], [-1.54, 4.44, 10.39], [-0.01, 1.77, 10.23], [6.13, 0.01, 10.88], [4.61, 2.64, 10.88], [3.09, 0.01, 10.88], [1.54, 2.66, 10.83], [0.0, 0.0, 12.77], [-1.54, 2.66, 12.77], [3.07, -0.0, 12.77], [1.54, 2.66, 12.77], [1.54, 4.44, 13.4], [3.07, 1.77, 13.4], [-1.54, 4.44, 13.4], [-0.0, 1.77, 13.4], [1.54, 4.44, 15.29], [3.07, 1.77, 15.29], [-1.54, 4.44, 15.29], [-0.0, 1.77, 15.29], [4.61, 0.89, 15.91], [3.07, 3.55, 15.91], [1.54, 0.89, 15.91], [-0.0, 3.55, 15.91], [4.61, 0.89, 17.8], [3.07, 3.55, 17.8], [1.54, 0.89, 17.8], [-0.0, 3.55, 17.8], [0.0, 0.0, 18.42], [-1.54, 2.66, 18.42], [3.07, -0.0, 18.42], [1.54, 2.66, 18.42], [0.0, 0.0, 20.31], [-1.54, 2.66, 20.31], [3.07, -0.0, 20.31], [1.54, 2.66, 20.31], [4.61, 0.89, 20.95], [3.07, 3.55, 20.95], [1.54, 0.89, 20.95], [-0.0, 3.55, 20.95], [4.61, 0.89, 22.83], [3.07, 3.55, 22.83], [1.54, 0.89, 22.83], [-0.0, 3.55, 22.83], [1.53, 4.44, 23.45], [3.07, 1.77, 23.46], [-1.54, 4.44, 23.45], [0.0, 1.77, 23.45], [1.53, 4.43, 25.34], [3.08, 1.78, 25.35], [-1.53, 4.43, 25.33], [-0.01, 1.78, 25.34], [3.07, 5.31, 25.94], [-1.54, 2.67, 25.94], [0.0, 5.32, 25.98], [1.53, 2.67, 25.95], [0.06, 0.05, 27.82], [4.61, 2.64, 27.85], [3.04, 0.04, 27.89], [1.53, 2.6, 27.86], [3.08, 1.8, 28.41], [-1.53, 4.42, 28.46], [-0.02, 1.78, 28.4], [2.56, 4.37, 43.49], [1.92, 0.45, 43.49], [-1.16, 2.96, 43.49], [1.11, 2.59, 43.22], [4.18, 0.82, 43.22], [0.47, 4.37, 41.59], [2.96, 2.26, 41.58], [-0.11, 1.16, 41.59], [-1.97, 4.37, 41.65], [2.59, 4.37, 39.72], [1.91, 0.42, 39.72], [-1.17, 2.99, 39.72], [1.11, 2.59, 39.65], [4.18, 0.82, 39.64], [0.5, 4.36, 37.83], [2.94, 2.24, 37.83], [-0.12, 1.18, 37.83], [-1.97, 4.37, 37.83], [2.59, 4.37, 35.95], [1.9, 0.43, 35.95], [-1.17, 2.99, 35.95], [1.11, 2.59, 35.95], [4.18, 0.82, 35.95], [0.51, 4.35, 34.11], [2.94, 2.24, 34.09], [-0.13, 1.18, 34.08], [-1.97, 4.37, 34.08], [2.56, 4.41, 32.21], [1.99, 0.37, 32.25], [-1.16, 3.01, 32.22], [1.13, 2.58, 32.28], [4.21, 0.84, 31.86], [1.59, 4.46, 29.33], [2.88, 2.31, 30.48], [0.08, 1.26, 30.48], [-1.94, 4.38, 30.31]], "relaxed_positions_A": [[-1.54, 4.44, 6.91], [4.61, 0.89, 7.55], [3.13, 3.59, 7.8], [1.54, 0.82, 7.79], [-0.06, 3.59, 7.8], [1.54, 4.45, 8.25], [3.09, 1.77, 8.25], [-1.54, 4.44, 8.61], [-0.01, 1.77, 8.26], [1.54, 4.44, 10.23], [3.08, 1.77, 10.22], [-1.54, 4.44, 10.39], [-0.01, 1.77, 10.23], [6.13, 0.01, 10.88], [4.61, 2.64, 10.88], [3.09, 0.01, 10.88], [1.54, 2.66, 10.83], [0.0, 0.0, 12.77], [-1.54, 2.66, 12.77], [3.07, 0.0, 12.77], [1.54, 2.66, 12.77], [1.54, 4.44, 13.4], [3.07, 1.77, 13.4], [-1.54, 4.44, 13.4], [0.0, 1.77, 13.4], [1.54, 4.44, 15.29], [3.07, 1.77, 15.29], [-1.54, 4.44, 15.29], [0.0, 1.77, 15.29], [4.61, 0.89, 15.91], [3.07, 3.55, 15.91], [1.54, 0.89, 15.91], [0.0, 3.55, 15.91], [4.61, 0.89, 17.8], [3.07, 3.55, 17.8], [1.54, 0.89, 17.8], [0.0, 3.55, 17.8], [0.0, 0.0, 18.42], [-1.54, 2.66, 18.42], [3.07, 0.0, 18.42], [1.54, 2.66, 18.42], [0.0, 0.0, 20.31], [-1.54, 2.66, 20.31], [3.07, 0.0, 20.31], [1.54, 2.66, 20.31], [4.61, 0.89, 20.95], [3.07, 3.55, 20.95], [1.54, 0.89, 20.95], [0.0, 3.55, 20.95], [4.61, 0.89, 22.83], [3.07, 3.55, 22.83], [1.54, 0.89, 22.83], [0.0, 3.55, 22.83], [1.54, 4.44, 23.45], [3.07, 1.77, 23.45], [-1.54, 4.44, 23.45], [0.0, 1.77, 23.45], [1.54, 4.43, 25.34], [3.08, 1.78, 25.35], [-1.53, 4.43, 25.34], [-0.0, 1.78, 25.34], [3.07, 5.31, 25.95], [-1.53, 2.67, 25.94], [0.01, 5.32, 25.98], [1.54, 2.67, 25.96], [0.05, 0.03, 27.84], [4.63, 2.64, 27.85], [3.06, 0.04, 27.89], [1.54, 2.59, 27.86], [3.1, 1.79, 28.41], [-1.52, 4.42, 28.47], [-0.01, 1.77, 28.41], [2.52, 4.39, 43.54], [1.88, 0.47, 43.54], [-1.19, 2.99, 43.54], [1.07, 2.62, 43.27], [4.14, 0.85, 43.27], [0.44, 4.4, 41.63], [2.92, 2.28, 41.63], [-0.15, 1.18, 41.63], [-2.0, 4.39, 41.7], [2.55, 4.4, 39.77], [1.87, 0.45, 39.77], [-1.21, 3.01, 39.77], [1.07, 2.62, 39.7], [4.15, 0.85, 39.69], [0.46, 4.39, 37.88], [2.91, 2.27, 37.88], [-0.15, 1.2, 37.88], [-2.0, 4.39, 37.88], [2.55, 4.39, 36.0], [1.87, 0.45, 36.0], [-1.21, 3.01, 36.0], [1.07, 2.62, 36.0], [4.15, 0.84, 36.0], [0.48, 4.38, 34.14], [2.9, 2.28, 34.11], [-0.18, 1.18, 34.11], [-2.0, 4.4, 34.13], [2.52, 4.4, 32.2], [1.92, 0.4, 32.26], [-1.16, 3.07, 32.27], [1.1, 2.59, 32.25], [4.18, 0.88, 32.18], [1.57, 4.41, 29.33], [2.98, 2.24, 30.52], [-0.06, 1.27, 30.52], [-1.97, 4.39, 30.3]], "largest_force_eV_per_A": 0.023}, "notes_on_the_results": {"warnings": ["The slab of SiC carries a field, by which its levels are put 0.90 eV higher at the interface than in its middle. The values are less sure for that.", "Alone, the slab of SiC has states deep in its gap, as a face that isn't fully reconstructed does. Its bare levels, the dipole and the work may therefore be far from a real surface's, and so may the line-up where the crystals hardly bond.", "The joined cell has rearranged, moving an atom of Pd in Pd₂Si by 1.5 Å, and another search could end elsewhere."]}, "run_times": ["structure search with the learned potential PET-MAD and D3 (108 atoms): 411 s on 16 vCPUs (AMD EPYC).", "r²SCAN+rVV10 potentials and edges of a bulk crystal in our DFT code (12 atoms): 10 s on 16 vCPUs (AMD EPYC).", "HSE06 band edges of a bulk crystal in our DFT code (12 atoms): 13 s on 16 vCPUs (Intel Xeon).", "r²SCAN+rVV10 relaxation of a slab in our DFT code, 7 runs (36 to 108 atoms): 65 to 395 s each on 16 vCPUs (AMD EPYC).", "r²SCAN+rVV10 single point of a slab in our DFT code, 7 runs (36 to 108 atoms): 34 to 252 s each on 16 vCPUs (AMD EPYC)."]}